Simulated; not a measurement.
{"what": "One Ar atom of 50 eV hits Si₀.₅Ge₀.₅(100)-(2×1), with one Cl on each dimer atom, along the normal, as an ion from a plasma would", "aimed_at": "a point 0.1 Å from the highest Si atom", "series": "Other records change one of the energy, the projectile, the angle, the aim and the surface.", "method": "Born–Oppenheimer dynamics on r²SCAN forces from plane-wave PAW DFT in VASP, at a cutoff of 400 eV, with the PAW files Si_GW, Ge_d, H_GW, Cl_h and Ar_GW, the Γ point, Gaussian smearing of 0.08 eV and no dipole correction. Our script moved the atoms by velocity Verlet, with a varying time step. The slab was relaxed in r²SCAN, to forces of 0.04 eV/Å, and starts at rest, with no thermal or zero-point motion. The Ar arrives as a neutral atom with 50 eV far from the surface, and stands for an ion that has been neutralised on its way in. The atoms at the slab's back are on weak springs, with friction and a mass of at least 16 daltons, so that they take up the shock as a deep solid would. Atoms over 6.3 Å to the side of the first contact have a weaker friction, which takes up what would have spread sideways, unless the projectile has touched them or they're off their sites. Spin-polarised states are tried as atoms come loose. They're also tried every 70 steps while a bond is broken. From 485 fs on, up to 32 more trials come every four steps while a recoil of B, C, N, O, S, Se, Mo or W that has been torn from its bonds has no moment, or has come back with a high spin (when a lower one is tried), and up to 20 of them every ten steps while a bond is broken and there's no spin. A torn recoil counts as loose. If a trial's state is lower, and the atom or group that gains the moment is loose, that gets the difference back as motion, having been pulled back by too high a state. Otherwise the difference is lost. Whatever comes clear of the slab is taken out of the cell, and its energy is corrected for the rest of its way by calculating it and the slab apart. The run ends 60 fs after the last atom had 1 eV or was on its way out, or at a limit of time or steps. It goes on for up to 510 fs after the hardest collision while a halogen, or a projectile heavier than He, is driven in and most of the energy is potential, since it may then rebound. If a bond has changed, an atom other than H is over 2 Å from its place, or the slab has gained or lost an atom, it's then relaxed with its back held, which is a sudden quench.", "surface": "The slab was cut from the bulk crystal, with 7 atomic layers and an H-capped back. The lowest 2 layers and their H are held. The alloy is one random arrangement, with each layer half Ge and every dimer Si–Ge, whereas Ge gathers at a real face. For this impact it was repeated sideways, to 2 times the area. The cell is Ge₅₆Si₅₆Cl₁₆H₃₂, over 245 Å², and 11.2 Å thick. Here only 64 atoms count as its back, and the rest are free.", "known_errors": "This is one trajectory, and no yield or mean. The first collision changes smoothly with the aim and the energy, but what leaves and what damage stays can change wholly with a shift of a few tenths of an Å, as a real surface's vibrations would bring. The surface is undamaged, where one under a plasma is soon disordered. The electrons stay in their ground state, so an ion's neutralisation energy and any heating of the electrons are left out. Along the part of its path that lies no more than 1 Å outside the slab, Lindhard and Scharff's formula puts the projectile's loss to them at 1.1 eV (2% of its energy), which is only a rough guide for so slow an atom. The usual cells' sizes and frictions were tested with the learned potential NEP89 and a ZBL repulsion, on 780 impacts of Ar at 25 to 75 eV on 13 surfaces, against cells of about 800 to 1,500 atoms, which for the amorphous ones were wider but no deeper. The projectile's fate was the same in 97%, and the energy that it kept differed by a mean 0.4% of the impact's. Where either cell lost an atom off its top, both lost as many in about 70%. The counts of broken bonds differed by 28% of their mean. This sort of impact hasn't been checked against measurements.", "depths": "Depths count down from the host's top, which is the highest atom of its own elements in the slab at rest, outside any loose molecule, and are negative above that. Bonds are judged by distance.", "first_atoms_near_the_line_of_flight_in_r²SCAN": [{"atom": "Cl", "depth_Å": -1.93, "off_the_line_by_Å": 0.64, "bonded_to": "1 Si", "its_shortest_bond_Å": 2.05, "Bader_charge_e": -0.73}, {"atom": "Si", "depth_Å": 0.0, "off_the_line_by_Å": 0.1, "bonded_to": "3 Ge and 1 Cl", "its_shortest_bond_Å": 2.05, "Bader_charge_e": 1.03}, {"atom": "Ge", "depth_Å": 1.22, "off_the_line_by_Å": 1.94, "bonded_to": "3 Ge and 1 Si", "its_shortest_bond_Å": 2.37, "Bader_charge_e": -0.12}, {"atom": "Ge", "depth_Å": 4.16, "off_the_line_by_Å": 1.29, "bonded_to": "1 Ge and 3 Si", "its_shortest_bond_Å": 2.37, "Bader_charge_e": -0.37}], "outcome_in_r²SCAN": "The Ar is reflected, and keeps 1.40 eV (2.8% of its energy). Nothing else leaves within 614 fs. The impact reaches the slab's back, so the slab wasn't relaxed.", "the_trajectory_in_r²SCAN": {"fs": 614, "steps": 267, "the_projectile's_greatest_depth_Å": -1.24, "its_closest_approaches_Å": {"Cl": 1.44, "Ge": 1.94, "Si": 2.6}, "falls_to_a_lower_electronic_state": ["0.04 eV at 74 fs"], "what_came_clear": [{"what": "Ar", "through": "the top", "clear_after_fs": 221, "kinetic_energy_far_away_eV": 1.4, "degrees_from_the_normal": 33, "turned_by_degrees": 147, "cost_of_the_rest_of_its_way_when_taken_out_eV": 0.02}], "greatest_kinetic_energy_of_one_of_the_slab's_atoms_eV": {"Si": {"in_the_trajectory": 7.59, "from_a_head-on_collision_of_two_free_atoms": 48.48}, "Ge": {"in_the_trajectory": 11.37, "from_a_head-on_collision_of_two_free_atoms": 45.79}, "Cl": {"in_the_trajectory": 30.94, "from_a_head-on_collision_of_two_free_atoms": 49.82}}, "where_the_energy_is_at_the_end_eV": {"the_motion_of_all_that_left": 1.4, "the_motion_of_all_that_stayed": 7.96, "potential_energy": 18.07, "taken_up_by_friction": 22.67, "lost_in_changes_of_electronic_state": 0.04, "lost_by_the_total's_error": -0.13}, "some_steps": {"columns": ["fs", "the projectile's depth, Å", "its kinetic energy, eV", "its nearest atom, Å", "the slab's kinetic energy, eV", "the potential energy, eV"], "rows": [[0.8, -5.56, 50.01, "Cl 3.68", 0.0, -0.01], [5.0, -4.91, 49.93, "Cl 3.04", 0.0, 0.07], [9.2, -4.26, 48.97, "Cl 2.42", 0.01, 1.01], [13.5, -3.61, 42.88, "Cl 1.83", 0.29, 6.82], [18.5, -2.98, 23.32, "Cl 1.44", 6.19, 20.65], [26.0, -2.45, 13.58, "Cl 2.00", 28.96, 7.42], [34.1, -2.09, 12.19, "Cl 2.38", 33.41, 4.4], [58.4, -1.33, 2.66, "Ge 1.98", 31.9, 15.44], [92.4, -1.3, 2.32, "Si 2.66", 24.09, 22.45], [174.7, -2.69, 1.43, "Ge 3.79", 15.74, 26.97], [221.2, -3.72, 1.42, "Si 4.18", 13.88, 26.03], [263.2, null, null, null, 12.43, 25.48], [599.2, null, null, null, 7.62, 18.73]]}}, "the_hardest_collision": {"about": "The step with the greatest force on the projectile, before anything had left. Its potential energy counts from the slab at rest and the projectile far away, and is a single point in each method on r²SCAN's structures. ", "fs": 18.5, "depth_Å": -2.98, "nearest_atom": "Cl", "distance_Å": 1.44, "r²SCAN_force_eV_per_Å": 54.5, "the_projectile's_kinetic_energy_eV": 23.32, "potential_energy_eV": {"r²SCAN": 20.65, "r²SCAN+rVV10": 20.5, "PBEsol": 19.59, "RPBE": 20.68}, "the_methods'_spread": "1.09 eV, which is 2% of the impact's energy"}, "starting_structure": {"about": "36 atoms at and beneath the first contact, relaxed in r²SCAN. All places are in Cartesian Å, with x and y from the aim, and z from the host's top. The line of flight crosses x = y = 0 at z = 0.00.", "cell": [[11.067, 11.067, 0.0], [-11.067, 11.067, 0.0], [0.0, 0.0, 25.2]], "r²SCAN_gap_on_these_k-points_eV": 1.31, "atoms": ["Cl -2.38 -3.22 2.04", "Cl 3.17 2.33 2.00", "Cl 3.14 -3.38 2.00", "Cl -2.38 2.25 1.97", "Cl 0.37 -0.53 1.93", "Cl -5.09 -0.44 1.90", "Cl 5.98 -0.44 1.90", "Cl 0.40 5.07 1.85", "Si -0.09 -0.03 0.00", "Ge -2.89 -2.74 -0.01", "Si -4.61 -0.97 -0.02", "Ge 3.69 -3.89 -0.04", "Ge 2.67 2.81 -0.06", "Ge -1.83 1.71 -0.06", "Si 0.90 4.54 -0.07", "Ge 4.64 -1.97 -1.21", "Ge -3.81 -4.65 -1.21", "Ge 1.72 0.90 -1.22", "Si -0.87 3.56 -1.25", "Ge -0.99 -1.84 -1.28", "Si -3.68 0.78 -1.30", "Si 4.52 3.70 -1.30", "Si 1.86 -4.77 -1.32", "Si -5.11 2.24 -2.51", "Ge -2.31 4.99 -2.53", "Ge 3.15 -0.58 -2.55", "Si 0.45 -3.30 -2.58", "Si -2.37 -0.53 -2.77", "Ge 0.41 2.25 -2.78", "Si -0.93 -4.67 -3.93", "Ge 4.58 0.85 -3.93", "Si 1.79 -1.94 -4.02", "Si 1.82 3.63 -4.08", "Si -3.71 -1.90 -4.08", "Ge -0.99 0.83 -4.16", "Si 0.47 -0.55 -5.45"]}, "run_times": ["r²SCAN relaxation in VASP (160 atoms): 1,441 s on 32 vCPUs (AMD EPYC).", "single points of a free atom or molecule in VASP, in several spin states (r²SCAN) (1 atoms): 32 s on 16 vCPUs (AMD EPYC).", "a leg of a r²SCAN trajectory in VASP, 15 runs (161 atoms): 7,322 to 10,983 s each on 32 vCPUs (AMD EPYC).", "single points in VASP (r²SCAN, r²SCAN+rVV10, PBEsol, RPBE), 2 runs (160 to 161 atoms): 435 to 1,081 s each on 32 vCPUs (AMD EPYC).", "single points of a free atom or molecule in VASP, in several spin states (r²SCAN, r²SCAN+rVV10, PBEsol, RPBE) (1 atoms): 54 s on 16 vCPUs (AMD EPYC).", "r²SCAN single point in VASP, with Bader's charges by critic2 (160 atoms): 455 s on 32 vCPUs (AMD EPYC)."]}